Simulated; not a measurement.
{"series": "Local modes of H_i–O_i in polar orthorhombic HfO₂, by charge", "what_changes": "the charge", "about": "These values are gathered from the members' own records, and the series may have further members that aren't given here. A pair of members is compared in the methods that have both. The methods disagree on it if two put it in opposite orders, each by more than any stated margin, and it's otherwise too close to tell if one is within that margin. Signs are counted likewise. A percentage is null where the mean size is within the margin. Agreement between methods doesn't show that they're right.", "quantities": [{"quantity": "the harmonic wavenumber of the highest local vibrational mode of the defect's light atoms and their neighbours, in cm⁻¹", "methods_and_checks": ["Plane-wave PAW DFT in VASP, by finite displacements, in cells of 64 to 224 sites. Each method relaxes the defect itself, on one fixed lattice. A mode counts as local only outside the host's phonon bands, so a defect with none may still vibrate faster than one whose mode lies in a gap between them. Another method's value is for the mode that is highest in r²SCAN, though it may not be that method's own highest. It's r²SCAN's value times their ratio, which may be from a smaller cell or fewer k-points. A small v is a vacancy. For modes of H, r²SCAN passed a check against 43 measured lines, mostly stretches, in Si, Ge, III–V and II–VI compounds and oxides. Taking the anharmonic fundamental where one is given, it was 3.3% off on average and 12% at worst, and its changes between defects in one host were 15% off, with the right sign in all 61 that were over 3%. Ten of those stretches have only a harmonic value, which was 5% too high on average. With the same anharmonic shifts, HSE06 was about 4% off (mostly too high), PBEsol 6% (mostly too low) and RPBE 3%."], "members": [{"member": "-3", "note": "In r²SCAN it lies 116% above the host's phonon bands. The light atom with the largest share is H (98%), which is nearest to Hf at 1.91 Å and Hf at 2.03 Å.", "r²SCAN": 1696.0, "HSE06": 1682.0, "PBEsol": 1645.0, "RPBE": 1681.0}, {"member": "-1", "note": "In r²SCAN it lies 317% above the host's phonon bands. The light atom with the largest share is H (94%), which is nearest to O at 0.98 Å and Hf at 2.30 Å.", "r²SCAN": 3278.0, "HSE06": 3407.0, "PBEsol": 2948.0}, {"member": "+1", "note": "In r²SCAN it lies 360% above the host's phonon bands. The light atom with the largest share is H (94%), which is nearest to O at 0.97 Å and Hf at 2.45 Å. Its form may be metastable in r²SCAN.", "r²SCAN": 3619.0, "HSE06": 3701.0, "PBEsol": 3423.0, "RPBE": 3513.0}], "agreement": {"margin": 10.0, "all methods": {"on_each_member's_sign": {"agree": 3, "disagree": 0}, "on_each_pair's_order": {"agree": 3, "disagree": 0}}, "HSE06 against r²SCAN": {"on_each_member's_sign": {"agree": 3, "disagree": 0}, "on_each_pair's_order": {"agree": 3, "disagree": 0}, "mean_difference": 65.7, "mean_absolute_difference_as_percent_of_the_mean_size": 2.6, "mean_absolute_difference_in_changes_between_members_as_percent_of_their_mean_size": 7.4}, "PBEsol against r²SCAN": {"on_each_member's_sign": {"agree": 3, "disagree": 0}, "on_each_pair's_order": {"agree": 3, "disagree": 0}, "mean_difference": -192.0, "mean_absolute_difference_as_percent_of_the_mean_size": 6.7, "mean_absolute_difference_in_changes_between_members_as_percent_of_their_mean_size": 14.5}, "RPBE against r²SCAN": {"on_each_member's_sign": {"agree": 2, "disagree": 0}, "on_each_pair's_order": {"agree": 1, "disagree": 0}, "mean_difference": -60.5, "mean_absolute_difference_as_percent_of_the_mean_size": 2.3, "mean_absolute_difference_in_changes_between_members_as_percent_of_their_mean_size": 4.7}}}]}